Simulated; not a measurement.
{"material": "amorphous Si₅₂La₄₃Ti₅ oxynitride with 38% N", "family": "silicate, aluminate and oxynitride glasses", "design": {"Al": 0, "Mg": 0, "Sr": 0, "La": 43, "Y": 0, "Sc": 0, "Ta": 0, "Ti": 5, "nitrogen": 38}, "nominal_atomic_percent": {"Si": 20.8, "La": 17.2, "Ti": 2.0, "O": 37.2, "N": 22.8}, "method": "One small cell of this glass, which a learned potential quenched from the melt. r²SCAN in the DFT code relaxed the atoms without spin, in a cell whose volume the potential had set, and HSE06 was run on the result. A gap lies between a cell's highest filled and lowest empty levels at Γ, so tail and defect states count. The formation energy is from the elements' crystals and O₂ and N₂ molecules, with no correction. The quench is many orders of magnitude faster than any real melt's, and the glass has no hydrogen or pores, so a deposited film may be denser or lighter. This composition may crystallise, unmix or lose nitrogen when it is really melted.", "check_against_measurements": "None of these values has been checked against measurements.", "atoms_in_the_cell": {"La": 14, "N": 18, "O": 30, "Si": 16, "Ti": 2}, "shows_crystalline_order": false, "formation_energy_ev_per_atom": -2.568, "r2scan_gap_ev": 3.263, "hse06_gap_ev": 4.327, "relaxation": {"converged": true, "steps": 8, "energy_change_ev": -0.176, "largest_force_left_ev_per_angstrom": 0.045}, "structure_from_the_learned_potential": {"cubic_cell_side_angstrom": 10.438, "positions_angstrom": {"La": [[5.03, 1.842, 7.63], [1.531, 1.86, 9.413], [5.092, 1.808, 0.888], [6.858, 8.924, 9.647], [8.053, 8.949, 6.493], [3.21, 10.092, 4.035], [7.088, 5.38, 2.246], [7.793, 4.916, 9.041], [9.092, 0.444, 2.004], [9.488, 5.884, 4.893], [4.676, 3.471, 4.196], [0.135, 1.61, 5.12], [1.232, 6.74, 1.57], [3.104, 8.904, 9.19]], "N": [[2.372, 5.189, 8.101], [9.221, 2.659, 8.636], [10.036, 5.333, 7.76], [1.069, 2.906, 7.051], [5.35, 1.423, 3.237], [2.16, 2.654, 3.66], [1.837, 5.037, 5.317], [0.476, 2.436, 1.211], [7.556, 8.897, 1.812], [3.058, 5.432, 3.19], [2.239, 7.807, 4.585], [7.592, 10.353, 4.38], [9.101, 3.495, 5.927], [5.147, 4.095, 1.873], [0.866, 7.219, 9.612], [2.993, 5.468, 0.393], [4.942, 9.272, 0.308], [0.286, 4.688, 2.983]], "O": [[6.604, 2.27, 5.501], [9.92, 8.684, 0.761], [9.189, 2.455, 3.199], [9.16, 8.791, 8.602], [4.79, 8.081, 7.796], [10.025, 8.134, 5.494], [1.453, 7.561, 7.17], [1.423, 10.031, 5.841], [6.638, 4.369, 6.972], [3.701, 3.203, 9.423], [5.076, 0.243, 5.633], [7.292, 0.533, 7.983], [4.388, 6.164, 5.584], [7.109, 6.997, 7.592], [6.615, 2.635, 9.397], [3.67, 3.337, 6.402], [7.182, 4.56, 4.391], [4.99, 8.802, 3.131], [7.421, 7.46, 4.575], [8.032, 0.707, 10.419], [3.457, 0.618, 8.667], [2.847, 8.386, 1.694], [4.992, 5.487, 8.848], [7.953, 6.837, 0.207], [2.87, 1.285, 1.3], [8.682, 4.131, 1.157], [0.934, 9.992, 9.5], [4.998, 6.747, 1.676], [0.964, 0.424, 3.004], [9.294, 6.863, 2.524]], "Si": [[4.031, 5.343, 1.694], [10.427, 8.675, 9.579], [4.47, 8.348, 1.611], [0.98, 6.273, 8.192], [2.258, 4.095, 6.741], [1.644, 1.761, 2.247], [7.927, 1.65, 9.068], [9.873, 3.486, 2.078], [9.964, 3.617, 7.413], [7.452, 3.676, 5.746], [1.18, 8.41, 5.776], [2.966, 6.309, 4.766], [6.199, 0.894, 4.599], [3.528, 4.833, 9.358], [1.745, 4.301, 3.708], [8.675, 7.758, 1.353]], "Ti": [[6.855, 8.818, 3.521], [5.374, 6.475, 7.276]]}}, "structure_relaxed_by_dft": {"cubic_cell_side_angstrom": 10.438, "positions_angstrom": {"La": [[5.041, 1.893, 7.635], [1.54, 1.867, 9.422], [5.049, 1.764, 0.875], [6.853, 8.944, 9.647], [8.068, 8.925, 6.506], [3.2, 10.1, 4.021], [7.102, 5.393, 2.274], [7.771, 4.889, 9.067], [9.069, 0.445, 2.008], [9.537, 5.86, 4.906], [4.696, 3.472, 4.182], [0.162, 1.644, 5.105], [1.231, 6.716, 1.555], [3.102, 8.925, 9.297]], "N": [[2.354, 5.202, 8.092], [9.194, 2.715, 8.643], [10.027, 5.346, 7.693], [1.077, 2.911, 7.068], [5.331, 1.386, 3.222], [2.16, 2.66, 3.639], [1.852, 5.04, 5.304], [0.476, 2.444, 1.187], [7.568, 8.874, 1.873], [3.08, 5.461, 3.176], [2.222, 7.823, 4.578], [7.561, 10.306, 4.411], [9.132, 3.471, 5.902], [5.164, 4.098, 1.88], [0.859, 7.201, 9.605], [2.996, 5.452, 0.39], [5.003, 9.334, 0.387], [0.301, 4.683, 2.975]], "O": [[6.598, 2.237, 5.477], [9.906, 8.686, 0.742], [9.16, 2.467, 3.16], [9.169, 8.768, 8.577], [4.811, 8.145, 7.868], [10.017, 8.146, 5.483], [1.434, 7.569, 7.162], [1.411, 10.035, 5.838], [6.683, 4.235, 7.015], [3.694, 3.218, 9.408], [5.038, 0.226, 5.611], [7.322, 0.545, 7.958], [4.379, 6.234, 5.605], [7.075, 6.963, 7.574], [6.614, 2.614, 9.421], [3.678, 3.36, 6.412], [7.186, 4.549, 4.42], [4.95, 8.749, 3.176], [7.429, 7.457, 4.569], [8.051, 0.714, 10.407], [3.516, 0.639, 8.779], [2.866, 8.369, 1.615], [4.972, 5.501, 8.822], [7.936, 6.855, 0.208], [2.841, 1.209, 1.327], [8.704, 4.178, 1.131], [0.92, 9.987, 9.477], [5.031, 6.749, 1.641], [0.929, 0.452, 3.028], [9.315, 6.832, 2.499]], "Si": [[4.056, 5.353, 1.679], [10.426, 8.661, 9.56], [4.492, 8.346, 1.629], [0.968, 6.282, 8.171], [2.264, 4.098, 6.734], [1.624, 1.758, 2.236], [7.927, 1.655, 9.056], [9.871, 3.492, 2.053], [9.972, 3.621, 7.406], [7.471, 3.622, 5.746], [1.171, 8.417, 5.778], [2.979, 6.335, 4.756], [6.172, 0.866, 4.589], [3.506, 4.843, 9.341], [1.771, 4.318, 3.696], [8.682, 7.753, 1.356]], "Ti": [[6.817, 8.791, 3.548], [5.319, 6.554, 7.302]]}}, "run_times": ["a learned potential's quench at 7 K/ps in LAMMPS, 4 melts to a run, 4 runs (400 atoms): 3,237 to 3,742 s each on 4 vCPUs (AMD EPYC).", "a learned potential's quench of 6 small cells in LAMMPS (80 atoms): 236 s on 4 vCPUs (AMD EPYC).", "r²SCAN relaxation, 6 runs (80 atoms): 50 to 108 s each on 16 vCPUs (AMD EPYC, Intel Xeon).", "r²SCAN single point, 6 runs (80 atoms): 6 to 16 s each on 16 vCPUs (AMD EPYC, Intel Xeon).", "HSE06 single point, 6 runs (80 atoms): 25 to 45 s each on 16 vCPUs (Intel Xeon)."]}